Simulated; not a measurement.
{"material": "P4/mbm Mo₃B₂(201) on P2₁/m TiS₃(001)", "family": "metals on semiconductors and insulators", "design": {"substrate": "TiS3", "film": "Mo3B2", "fit": 1}, "method": "One abrupt interface between two stoichiometric slabs in vacuum, at 0 K, with the film strained to the substrate. Indices are on the axes of each space group's standard setting. Each crystal was relaxed beforehand in r²SCAN+rVV10 in VASP. The learned potential PET-MAD ranked its faces and endings, and with D3 chose the arrangement, and but for magnetic metals and some other magnets set the film's thinning and inner displacements and each slab's far face, which DFT holds as they are. r²SCAN+rVV10 in our DFT code (PAW, 480 eV, dipole correction) relaxed up to 6 Å on each side of the interface, and the same atoms of each slab alone, for up to three pairs of endings. The values are those of the pair with the highest work of separation less the cost of its two cuts, which is the potential's less what the bare slabs gain in DFT. Band edges are those of the unstrained bulk crystals in HSE06, plus any spin–orbit shift from r²SCAN in VASP, lined up by the atoms' potentials in each slab's middle, and followed to the interface along any field there.", "check_against_measurements": {"summary": "The barriers were compared with published measurements on 249 pairs, whatever face was measured and with a pair's two barriers related by its measured gap, and were 0.45 eV off for electrons and 0.53 for holes (root mean square), with the largest misses on wide gaps. Their differences between two substrates under one metal beat predicting none, though for electrons only narrowly without the gaps of over 5 eV, but those between two metals on one substrate didn't: they were 0.44 eV off against 0.38, though 70% of those measured at 0.2 eV or more had the right sign. The works were compared with those of 62 pairs, mostly from liquid drops on ceramics or glass and then raised by 28% (the median by which the solid metals' calculated surface energies exceed their liquids' measured surface tensions), and were 0.76 J/m² too high on average, most of all on nitrides, SiC and diamond, and their differences were worse than predicting none (1.04 against 0.54 J/m²). The dipole is unchecked. Where two metals' barriers were calculated to differ by 0.65 eV or more, the measured difference was typically a third of that, so a ranking of metals is the calculation's, and may not hold in real contacts. The 25 electron barriers that were calculated at 0.6 eV or less, with 1.5 eV or more for holes, were 0.5 eV too low on average. About a fifth of the library was added after this comparison: most of its magnets, ordered alloys and semimetals, every crystal of over 24 atoms, and those with Pr, Nd or a noble gas. Eleven electron barriers with those metals, seven of them Cr's, were then 0.77 eV off, or 0.43 without Cr on BN, which was 2.2 eV too low. Three more were stopped unfinished.", "properties": {"electron barrier": {"bar": "missed, with an error in a change of substrate of 0.63 eV, against a bar of 0.40 and 1.31 for predicting no change", "least_change_taken_as_resolved": "0.65 eV"}, "hole barrier": {"bar": "missed, with an error in a change of substrate of 0.80 eV, against a bar of 0.40 and 1.71 for predicting no change", "least_change_taken_as_resolved": "0.8 eV"}}, "failed": {"a barrier's change between two metals on one substrate": "an error of 0.44 eV, against a bar of 0.40 and 0.38 for predicting no change", "work of separation": "an error in a change of 1.04 J/m², against a bar of 0.45 and 0.54 for predicting no change"}}, "known_limit": "Against measurements of liquid metals on crystals with a gap, this method's works of separation did worse than predicting no change. They are those of ideal, clean faces, and can be many times the measured ones, above all on diamond, SiC and nitrides.", "warnings": ["Nothing tests how far the two crystals would react in time, or whether this interface could be grown. Other faces, endings or oxygen contents can give very different values."], "caution": "Some of these results are doubtful; see the notes after them.", "substrate": {"formula": "TiS3", "space_group": "P2_1/m", "lattice_lengths_A": [4.988, 3.403, 8.81], "face": "(001)", "cells_in_the_ending": 1, "outer_planes_before_relaxing": "S₂, Ti at 1.5 Å, S at 2.4 Å", "on_the_relaxed_bare_face": "each element's outermost atom lies at a depth of 0.0 Å for S and 1.5 Å for Ti", "hse06_gap_eV": 1.09, "r2scan_rvv10_gap_without_spin_orbit_coupling_eV": 0.49, "spin_orbit_coupling_included": false, "bare_ionisation_energy_eV": 5.85, "bare_electron_affinity_eV": 4.76}, "film": {"formula": "Mo3B2", "space_group": "P4/mbm", "lattice_lengths_A": [6.01, 6.01, 3.142], "face": "(201)", "cells_in_the_ending": 1, "outer_planes_before_relaxing": "Mo₂B₂, Mo₂ at 0.5 Å, Mo₂B₂ at 0.9 Å, Mo₂B₂ at 2.2 Å", "on_the_relaxed_bare_face": "each element's outermost atom lies at a depth of 0.0 Å for B and 0.3 Å for Mo", "note": "The lattice lengths are the unstrained crystal's, and the bare levels the strained film's.", "bare_work_function_eV": 4.8}, "fit": "1 cell of Mo₃B₂(201) on 3 of TiS₃(001), with [010] along [1-10], in 50.9 Å² and 132 atoms; the film is strained by +1.1% and −3.7% in the plane and +0.8% along its normal", "values": {"electron_barrier_eV": 0.13, "hole_barrier_eV": 0.96, "work_of_separation_J_per_m2": 2.16, "shortest_distance_across_A": 1.8, "interface_dipole_eV": -0.09}, "standard_errors": {"electron_barrier_eV": 0.2, "hole_barrier_eV": 0.2, "interface_dipole_eV": 0.2}, "definitions": {"electron_barrier_eV": "The substrate's conduction edge less the Fermi level.", "hole_barrier_eV": "The Fermi level less the substrate's valence edge.", "work_of_separation_J_per_m2": "The energy to part the interface into two relaxed slabs, with the film still strained.", "shortest_distance_across_A": "The shortest distance between an atom of the substrate and one of the film.", "interface_dipole_eV": "How far joining raises the film's levels against the substrate's, from where a common vacuum level puts them.", "standard_errors": "Rough allowances for tied endings, a field in a slab, charge in r²SCAN's bands or a semimetal's gap on the k-mesh. They aren't statistical, and leave out the method's own error."}, "search": ["the learned potential PET-MAD, with D3's dispersion, relaxed 32 placings, and has a work of separation of 2.47 J/m² for this one", "TiS₃ ends, before relaxing and in one cell of its face, in S₂, Ti at 1.5 Å, S at 2.4 Å", "Mo₃B₂ ends, before relaxing and in one cell of its face, in Mo₂B₂, Mo₂ at 0.5 Å, Mo₂B₂ at 0.9 Å, Mo₂B₂ at 2.2 Å"], "other_endings": [], "bonding": "shortest distance across 1.80 Å (B–S, the film's atom first); contacts within 1.17 times their covalent radii and 0.7 Å of both atoms' shortest: B–S 3.9 per nm² at 1.80–1.93 Å, Mo–S 19.6 per nm² at 2.33–2.68 Å", "structure": {"cell_A": [[3.403, 4.988, 0.0], [-6.806, 4.988, 0.0], [0.0, 0.0, 50.4]], "symbols": "S S Ti S S Ti S S S S Ti S S Ti S S S S Ti S S Ti S S S S Ti S S Ti S S S S Ti S S Ti S S S S Ti S S Ti S S S S Ti S S Ti S S S S Ti S S Ti S S S S Ti S S Ti S S B B Mo Mo Mo Mo Mo Mo B B B B Mo Mo Mo Mo Mo Mo B B B B Mo Mo Mo Mo Mo Mo B B B B Mo Mo Mo Mo Mo Mo B B B B Mo Mo Mo Mo Mo Mo B B B B Mo Mo Mo Mo Mo Mo B B", "substrate_atoms": 72, "positions_from_the_learned_potential_A": [[-5.95, 4.88, 6.76], [-2.56, 6.91, 6.77], [-0.85, 5.89, 8.26], [-4.25, 3.4, 9.16], [-2.55, 5.89, 10.02], [-2.55, 8.38, 10.92], [-0.85, 7.36, 12.41], [-4.25, 4.4, 12.44], [-2.55, 6.02, 15.47], [-2.55, 8.05, 15.5], [-0.85, 7.02, 16.99], [-4.25, 4.53, 17.88], [-2.55, 7.02, 18.76], [-5.96, 4.53, 19.66], [-4.25, 3.51, 21.15], [-0.85, 5.53, 21.17], [-2.55, 7.16, 24.21], [-2.55, 9.18, 24.24], [-4.25, 3.17, 25.72], [-0.84, 5.69, 26.62], [-2.56, 8.16, 27.49], [-2.56, 5.77, 28.32], [-4.31, 4.92, 29.63], [-2.58, 7.34, 30.42], [0.86, 4.88, 6.76], [0.84, 1.92, 6.77], [-4.25, 5.89, 8.26], [-4.25, 8.39, 9.16], [-5.95, 5.89, 10.02], [0.85, 3.39, 10.92], [-4.25, 7.36, 12.41], [2.55, 4.4, 12.44], [-5.96, 6.02, 15.47], [0.85, 3.06, 15.5], [-4.25, 7.02, 16.99], [2.55, 4.53, 17.88], [0.85, 2.03, 18.76], [0.85, 4.53, 19.66], [-4.25, 8.49, 21.15], [-4.25, 5.53, 21.17], [0.85, 2.17, 24.21], [0.85, 4.2, 24.24], [-4.25, 8.16, 25.72], [-4.25, 5.7, 26.57], [0.86, 3.29, 27.53], [-5.93, 5.99, 28.28], [2.63, 5.19, 29.75], [1.2, 2.41, 30.65], [-2.55, 4.88, 6.76], [-2.56, 1.92, 6.77], [-0.85, 0.9, 8.26], [-0.85, 3.4, 9.16], [0.85, 5.89, 10.02], [-2.55, 3.39, 10.92], [-0.85, 2.37, 12.41], [-0.85, 4.4, 12.44], [0.85, 6.02, 15.47], [-2.55, 3.06, 15.5], [-0.85, 2.03, 16.99], [-0.85, 4.53, 17.88], [-2.55, 2.03, 18.76], [-2.55, 4.53, 19.66], [-0.85, 3.51, 21.15], [2.55, 5.53, 21.17], [-2.55, 2.17, 24.21], [-2.55, 4.2, 24.24], [-0.85, 3.17, 25.72], [-0.87, 0.74, 26.62], [-2.55, 3.22, 27.51], [0.82, 5.88, 28.38], [-0.85, 4.73, 29.89], [-2.92, 2.46, 30.58], [-5.36, 6.76, 43.64], [-2.85, 2.95, 43.64], [-4.41, 4.64, 43.38], [-0.62, 2.73, 43.39], [-1.86, 5.05, 43.2], [-0.14, 0.12, 43.21], [0.72, 5.73, 42.83], [-3.28, 7.32, 42.83], [1.54, 3.44, 43.0], [-0.94, 7.31, 43.01], [-3.49, 5.47, 41.5], [-1.05, 1.57, 41.51], [-2.66, 3.25, 41.33], [-5.57, 6.48, 41.33], [-0.08, 3.78, 41.09], [-1.79, 8.77, 41.09], [2.48, 4.34, 40.74], [-1.43, 6.08, 40.72], [-3.47, 7.11, 40.57], [0.87, 5.99, 40.58], [-1.7, 4.15, 39.36], [-6.06, 5.25, 39.36], [-0.87, 1.91, 39.19], [-3.75, 5.19, 39.2], [-5.1, 7.47, 38.86], [-0.0, 7.47, 38.86], [-2.54, 8.04, 38.53], [0.35, 4.77, 38.52], [-1.68, 5.8, 38.38], [2.66, 4.68, 38.38], [0.07, 2.84, 37.18], [-4.27, 3.96, 37.18], [-5.88, 5.59, 37.02], [-1.96, 3.87, 37.03], [-3.31, 6.16, 36.67], [1.8, 6.15, 36.71], [-0.75, 6.73, 36.37], [2.14, 3.46, 36.34], [0.1, 4.48, 36.22], [-2.35, 8.37, 36.19], [-4.92, 6.53, 34.99], [-2.49, 2.64, 35.06], [-4.09, 4.3, 34.77], [-0.18, 2.58, 34.84], [-1.52, 4.86, 34.52], [-3.22, 9.82, 34.46], [1.03, 5.38, 34.26], [-2.82, 7.21, 34.14], [1.88, 3.21, 33.98], [-0.57, 7.05, 34.09], [-3.06, 5.18, 32.82], [-0.7, 1.27, 32.78], [-2.33, 2.88, 32.82], [-5.19, 6.32, 32.74], [0.12, 3.65, 32.26], [-4.59, 3.85, 31.74], [-4.04, 8.97, 31.86], [-0.99, 6.1, 31.97], [-3.17, 6.66, 31.99], [1.27, 5.65, 32.07]], "relaxed_positions_A": [[-5.95, 4.88, 6.76], [-2.56, 6.91, 6.77], [-0.85, 5.89, 8.26], [-4.25, 3.4, 9.16], [-2.55, 5.89, 10.02], [-2.55, 8.38, 10.92], [-0.85, 7.36, 12.41], [-4.25, 4.4, 12.44], [-2.55, 6.02, 15.47], [-2.55, 8.05, 15.5], [-0.85, 7.02, 16.99], [-4.25, 4.53, 17.88], [-2.55, 7.02, 18.76], [-5.96, 4.53, 19.66], [-4.25, 3.51, 21.15], [-0.85, 5.53, 21.17], [-2.55, 7.16, 24.21], [-2.55, 9.18, 24.24], [-4.25, 3.17, 25.72], [-0.86, 5.68, 26.62], [-2.55, 8.16, 27.49], [-2.57, 5.69, 28.39], [-4.3, 4.88, 29.75], [-2.55, 7.38, 30.45], [0.86, 4.88, 6.76], [0.84, 1.92, 6.77], [-4.25, 5.89, 8.26], [-4.25, 8.39, 9.16], [-5.95, 5.89, 10.02], [0.85, 3.39, 10.92], [-4.25, 7.36, 12.41], [2.55, 4.4, 12.44], [-5.96, 6.02, 15.47], [0.85, 3.06, 15.5], [-4.25, 7.02, 16.99], [2.55, 4.53, 17.88], [0.85, 2.03, 18.76], [0.85, 4.53, 19.66], [-4.25, 8.49, 21.15], [-4.25, 5.53, 21.17], [0.85, 2.17, 24.21], [0.85, 4.2, 24.24], [-4.25, 8.16, 25.72], [-4.21, 5.68, 26.57], [0.84, 3.24, 27.53], [-5.87, 5.87, 28.28], [2.65, 5.11, 29.67], [1.23, 2.47, 30.65], [-2.55, 4.88, 6.76], [-2.56, 1.92, 6.77], [-0.85, 0.9, 8.26], [-0.85, 3.4, 9.16], [0.85, 5.89, 10.02], [-2.55, 3.39, 10.92], [-0.85, 2.37, 12.41], [-0.85, 4.4, 12.44], [0.85, 6.02, 15.47], [-2.55, 3.06, 15.5], [-0.85, 2.03, 16.99], [-0.85, 4.53, 17.88], [-2.55, 2.03, 18.76], [-2.55, 4.53, 19.66], [-0.85, 3.51, 21.15], [2.55, 5.53, 21.17], [-2.55, 2.17, 24.21], [-2.55, 4.2, 24.24], [-0.85, 3.17, 25.72], [-0.85, 0.72, 26.6], [-2.55, 3.18, 27.53], [0.81, 5.78, 28.35], [-0.87, 4.71, 29.94], [-2.76, 2.17, 30.66], [-5.39, 6.84, 43.66], [-2.88, 3.03, 43.66], [-4.44, 4.72, 43.4], [-0.64, 2.81, 43.41], [-1.89, 5.13, 43.22], [-0.17, 0.2, 43.23], [0.69, 5.81, 42.86], [-3.3, 7.4, 42.85], [1.51, 3.51, 43.02], [-0.97, 7.38, 43.03], [-3.52, 5.55, 41.52], [-1.08, 1.65, 41.53], [-2.69, 3.33, 41.35], [-5.6, 6.56, 41.35], [-0.11, 3.86, 41.11], [-1.81, 8.85, 41.11], [2.45, 4.42, 40.76], [-1.46, 6.16, 40.74], [-3.5, 7.19, 40.59], [0.84, 6.07, 40.6], [-1.73, 4.23, 39.38], [-6.09, 5.33, 39.38], [-0.9, 1.98, 39.21], [-3.77, 5.27, 39.22], [-5.13, 7.55, 38.88], [-0.03, 7.55, 38.88], [-2.56, 8.11, 38.55], [0.32, 4.84, 38.55], [-1.71, 5.88, 38.4], [2.63, 4.76, 38.4], [0.04, 2.91, 37.2], [-4.3, 4.03, 37.2], [-5.91, 5.67, 37.04], [-1.99, 3.95, 37.05], [-3.33, 6.24, 36.7], [1.77, 6.23, 36.71], [-0.77, 6.8, 36.39], [2.11, 3.54, 36.37], [0.07, 4.56, 36.23], [-2.38, 8.46, 36.23], [-4.96, 6.61, 35.03], [-2.51, 2.71, 35.08], [-4.14, 4.37, 34.82], [-0.21, 2.65, 34.84], [-1.57, 4.96, 34.54], [-3.25, 9.91, 34.47], [0.99, 5.42, 34.21], [-2.87, 7.3, 34.21], [1.82, 3.29, 34.02], [-0.6, 7.16, 34.1], [-3.15, 5.28, 32.83], [-0.72, 1.35, 32.84], [-2.38, 3.04, 32.87], [-5.2, 6.4, 32.76], [0.08, 3.73, 32.24], [-4.72, 3.84, 31.95], [-4.08, 9.08, 31.88], [-1.06, 6.11, 32.05], [-3.18, 6.8, 32.04], [1.27, 5.86, 31.94]], "largest_force_eV_per_A": 0.034}, "notes_on_the_results": {"warnings": ["The Fermi level has reached r²SCAN's own conduction band, whose carriers hold it back, so the barriers are less sure. The edges are read just behind the relaxed atoms.", "The joined cell has rearranged, moving an atom of S in TiS₃ by 2.1 Å, and another search could end elsewhere.", "The crystals have begun to react or mix, and the values include that. These atoms have lost at least half of their shortest bonds to their own crystal, and are bonded to the other: 4 S of TiS₃ (from S to Mo) and 2 S of TiS₃ (from S to B)."]}, "run_times": ["structure search with the learned potential PET-MAD and D3 (132 atoms): 382 s on 16 vCPUs (AMD EPYC).", "r²SCAN+rVV10 potentials and edges of a bulk crystal in our DFT code (8 atoms): 4 s on 16 vCPUs (AMD EPYC).", "HSE06 band edges of a bulk crystal in our DFT code (8 atoms): 6 s on 16 vCPUs (AMD EPYC).", "r²SCAN+rVV10 relaxation of a slab in our DFT code, 3 runs (60 to 132 atoms): 48 to 377 s each on 16 vCPUs (AMD EPYC).", "r²SCAN+rVV10 single point of a slab in our DFT code, 3 runs (60 to 132 atoms): 37 to 299 s each on 16 vCPUs (AMD EPYC, Intel Xeon)."]}